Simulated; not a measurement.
{"formula": "W5P4", "space_group": "I4/m", "property": "orbital make-up of the electronic states", "method": {"name": "r²SCAN, with Löwdin's projections of the states", "program": "our DFT code", "known_error": "In our tests on 61 crystals, our DFT code and VASP agreed within 0.05 eV on a centre and 1 point on a share nine times in ten, but another choice of orbitals often changes a share by 10 to 60% of itself, and typically moves a centre by 0.1 eV, or by 0.3 for an early metal's d and 0.7 for a metal's p."}, "notes": ["Our DFT code projects the states on free atoms' orbitals, made orthogonal by Löwdin's method, and our own script averages over energy, so counts and shares are approximate.", "A shell's centre is the mean energy of the middle 80% of its filled states, over all its element's atoms, and its marks are the means around their 10% and 90% points. Its count includes its share of the bonds, so a formally empty shell has one too.", "Energies are from the Fermi level, and states are counted down to −17 eV. A shell may have gaps between its marks, so its centre is a mean and needn't be a level. Weight in a distant band can pull a mark far out, and the centre too.", "Densities of states are of both spins, and are converged to about 5%, except beside narrow peaks and in dips. Those at the Fermi level are averaged over about 0.1 eV, so beside a steep edge they take in its tail.", "The rest of the states lies in shells that aren't named, such as most elements' outer s, or in no orbital, as between the atoms. Most metals' empty p shells aren't projected on, so their neighbours' counts and shares take in part of that weight.", "These states are calculated without spin–orbit coupling, which would split W 5d."], "values": {"filled_shells": {"W 5d": {"electrons_per_atom": 5.2, "centre_eV": -3.65, "lower_mark_eV": -7.8, "upper_mark_eV": -1.0}, "P 3p": {"electrons_per_atom": 3.4, "centre_eV": -4.94, "lower_mark_eV": -7.4, "upper_mark_eV": -2.3}}, "states_at_the_fermi_level_per_eV_per_atom": 0.31, "mean_states_per_eV_per_atom_in_ranges_from_the_fermi_level": {"−1.5 to 0 eV": 0.38, "−0.3 to 0 eV": 0.33, "0 to 0.3 eV": 0.34, "0 to 1.5 eV": 0.46}, "shares_at_the_fermi_level_percent": {"W 5d": 80, "P 3p": 12, "the rest": 7}, "states_at_the_fermi_level_per_eV_per_atom_of_its_element": {"W 5d": 0.45, "P 3p": 0.085}}, "structure": {"cell": {"a": 9.373, "c": 3.21}, "sites": [["W", "2a", 0, 0, 0], ["W", "8h", 0.293, 0.3793, 0], ["P", "8h", 0.057, 0.2822, 0]], "relaxed_in": "r²SCAN", "starting_structure": "a guess, made by putting other elements into a known structure and scaling its cell"}, "ground_state": {"method": "r²SCAN", "program": "our DFT code", "energy_above_hull_meV_per_atom": 20, "magnetic_order": "none"}, "notes_on_the_results": {"notes": ["Within 1.5 eV of the Fermi level the density of states, per eV and atom and averaged over about 0.1 eV, is highest (0.71) at +1.45 eV. Within 1.5 eV of the Fermi level it is lowest (0.26) at −0.40 eV."]}, "run_times": {"this_property": ["Our DFT code, r²SCAN single point with density of states (9 atoms, 12×12×12 k-mesh, 22×22×22 k-mesh for the density of states): 55 s on 16 vCPUs (AMD EPYC)."]}}